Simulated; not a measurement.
{"property": "local vibrational modes of a defect", "host": "β-Ga₂O₃", "formula": "Ga2O3", "defect": "an interstitial H paired with an interstitial O", "symbol": "H_i–O_i", "charge": "-1", "space_group_of_the_host": "C2/m", "series": ["Local modes of an interstitial H paired with another defect, in β-Ga₂O₃", "Local modes of H_i–O_i in β-Ga₂O₃, by charge", "Local modes of H_i–O_i(-1) across hosts"], "method": "Every value is calculated by DFT, and not measured, in the plane-wave PAW program VASP 6.6.1, and is in the meta-GGA r²SCAN unless it's under another method's name. The cell has 80 sites, on the lattice of r²SCAN in our DFT code, with one mean-value k-point, a cutoff of 500 eV and the PAW files Ga_d_GW, H_GW and O_GW_new. Its charge has a uniform background, and its forces no correction for that. Each run began with a rough one in PBEsol, from neutral atoms, whose mismatch in charge can set off a BRMIX warning there. The form and spin that it starts from were the lowest at this charge in HSE06, in a search of many sites, shapes and spins in our DFT code, on an earlier build, in which this charge is stable for some Fermi levels. That leaves out states whose carrier spreads into the host's bands. Such a search misses a lower form in about 4% of cases. r²SCAN relaxed that start, and moved each light atom (H#1 and O#2) by ±0.02 Å along three axes. The other force constants began as the perfect supercell's in r²SCAN, with guessed springs for new bonds. Those that a local mode needs were then calculated, by further moves along it, until at least 95% of it lay along calculated moves. That analysis is by our own code. To compare methods, the screened hybrid HSE06 and the GGAs PBEsol and RPBE were each set to relax the defect in that cell, and to move it there along the highest of those modes, up to three (only the highest of a degenerate set), allowing for a small change in their shape. All keep that one lattice. Each method's own would change its values. A stretch's anharmonic levels solve Schrödinger's equation on r²SCAN's curve along that mode alone. That leaves out its coupling to bends, rotation and the neighbours' own motion, which matters most for H between two atoms or in a strong hydrogen bond. There is no dispersion term, spin–orbit coupling, temperature or zero-point expansion of the lattice.", "lab_check": "For modes of H, r²SCAN passed a check against 43 measured lines, mostly stretches, in Si, Ge, III–V and II–VI compounds and oxides. Taking the anharmonic fundamental where one is given, it was 3.3% off on average and 12% at worst, and its changes between defects in one host were 15% off, with the right sign in all 61 that were over 3%. Ten of those stretches have only a harmonic value, which was 5% too high on average. With the same anharmonic shifts, HSE06 was about 4% off (mostly too high), PBEsol 6% (mostly too low) and RPBE 3%. For modes of heavier atoms, r²SCAN passed a check against 45 measured lines in semiconductors, with none in an oxide. It found no mode for one. Its harmonic values of the rest were 2.0% off on average and 9% at worst, and its changes between defects in one host were 8% off, with the right sign in 269 of the 270 that were over 3%. HSE06 was about 2% off, and PBEsol and RPBE 3 to 4% too low. Over both H and heavier atoms, 45 isotope shifts were 4.6% off. Most of the measured lines were read in abstracts, reviews and tables, and no mode in a gap of the host's bands was among them.", "known_error": "In 95 defects in oxides, nitrides and other crystals with wide gaps, a cell of about twice this size changed local modes by 0.5% on average and 2.6% at most, but for one that relaxed otherwise. A 2×2×2 k-mesh changed those of about 120 defects by 0.2% on average and 3% at most. Harder PAW files at 950 eV changed 115 defects' modes by 0.5% on average and 7% at most. Moving every atom changed three defects' by at most 0.2%. A mode near a band's edge can count as local in one cell and not in another, and one can be missed if it's weakly localised, above all in a gap, or if it lies mostly on a displaced neighbour. Under 1,000 cm⁻¹ HSE06's values, which come from its forces, are now and then rough. ", "definitions": "A local mode here lies outside the perfect crystal's phonon bands (over 1% above their top, or in a gap and 2.5% clear of them), and has at least 30% of its kinetic energy on the light atoms and their neighbours. The defect's other atoms may have modes of their own, which are given apart, and only where they were calculated and lie over 2% above the bands. The point group is that of the atoms within about 3 Å of the defect, to 0.05 Å. Modes that it makes degenerate are given as one, at their mean, since the cell's shape and its k-points can split them, and can lower the point group too. Wavenumbers are harmonic unless they're called anharmonic, and are for each element's commonest isotope. Whether a mode shows in infrared absorption or Raman scattering isn't calculated. A light atom's force constants and own wavenumbers are with every other atom held, along its three principal axes, and aren't lines of a spectrum. Its quartiles are those of the wavenumbers among which its kinetic energy along that axis is shared once all atoms move. Inside the host's bands these are rough, since they rest mostly on the perfect crystal's force constants, and are no sharp lines. A small v is a vacancy.", "structure_in_r²SCAN": {"shape": "One H lies between the sites, with 1 O at 0.99 Å. One O lies between the sites, with 1 H at 0.99 Å, 3 Ga at 1.90 to 2.16 Å and 4 O at 2.28 to 2.40 Å. Those two atoms are 0.99 Å apart.", "point_group": "C1, but within 0.15 Å of Cs", "atoms_Å": {"H#1": "0.000 0.000 0.000", "O#2": "0.989 0.000 -0.099", "O#3": "-1.340 -0.006 0.043", "Ga#4": "2.010 -1.451 0.570", "Ga#5": "1.997 1.473 0.553", "Ga#6": "1.818 0.008 -2.091", "O#7": "1.842 -1.754 -1.286", "O#8": "1.784 1.775 -1.297"}, "largest_force_left_eV/Å": 0.005}, "electrons_in_r²SCAN": {"net_spin_μB": 0, "least_gap_within_one_spin_at_the_k_point_eV": 3.55, "energies_of_other_net_spins_above_it_unrelaxed_eV": {"2 μB": 3.79}}, "top_of_the_host's_phonon_bands_in_r²SCAN": "809 cm⁻¹, from the force constants of a perfect cell of 170 sites. Those lack the long-range field of the longest longitudinal optical waves, which may lie higher, or in a gap. Without that field a gap among the optical bands can also close, and a mode in it then isn't listed.", "local_modes": [{"r²SCAN_wavenumber_cm⁻¹": 2929, "degeneracy": 1, "lies": "262% above the host's phonon bands", "motion": "It mainly stretches O#2–H#1.", "shares_of_its_kinetic_energy": {"H#1": 0.94, "O#2": 0.06}, "moves_for_a_longest_of_1": {"H#1": "-0.99 0.00 0.11", "O#2": "0.06 0.00 -0.01"}, "changes_of_bonds_with_those_moves": {"H#1–O#2": 1.06}, "isotopes_in_r²SCAN": [{"change": "D in place of H at H#1", "wavenumber_cm⁻¹": 2140, "shift_cm⁻¹": -789.0, "ratio_of_H's_to_D's": 1.369}, {"change": "¹⁸O in place of ¹⁶O at O#2", "wavenumber_cm⁻¹": 2919, "shift_cm⁻¹": -10.0}], "anharmonic_in_r²SCAN": {"fundamental_cm⁻¹": "not given, as the stretch pulls on the neighbours too hard for one coordinate to describe it, which makes its harmonic value rough too", "change_in_O#2–H#1_in_Å_and_energy_in_eV": ["-0.280 3.055", "-0.140 0.462", "0.000 0.000", "0.140 0.192", "0.280 0.549", "0.420 1.085", "0.560 2.332"]}, "by_method_cm⁻¹": {"r²SCAN": 2929, "HSE06": 2990, "PBEsol": 2757, "RPBE": 2904}, "methods'_range_as_%_of_their_mean": 8.1}, {"r²SCAN_wavenumber_cm⁻¹": 1113, "degeneracy": 1, "lies": "38% above the host's phonon bands", "motion": "H#1 moves across its bond to O#2: a bend, or wag.", "shares_of_its_kinetic_energy": {"H#1": 0.95}, "moves_for_a_longest_of_1": {"H#1": "-0.13 0.02 -0.99"}, "isotopes_in_r²SCAN": [{"change": "D in place of H at H#1", "no_value": "It then mixes with other modes, or no longer counts as local."}], "by_method_cm⁻¹": {"r²SCAN": 1113, "HSE06": 1141, "PBEsol": 1100, "RPBE": 1066}, "methods'_range_as_%_of_their_mean": 6.8}, {"r²SCAN_wavenumber_cm⁻¹": 1048, "degeneracy": 1, "lies": "30% above the host's phonon bands", "motion": "H#1 moves across its bond to O#2: a bend, or wag.", "shares_of_its_kinetic_energy": {"H#1": 0.95, "O#2": 0.03}, "moves_for_a_longest_of_1": {"H#1": "0.00 -1.00 -0.02"}, "isotopes_in_r²SCAN": [{"change": "D in place of H at H#1", "no_value": "It then mixes with other modes, or no longer counts as local."}, {"change": "¹⁸O in place of ¹⁶O at O#2", "wavenumber_cm⁻¹": 1046, "shift_cm⁻¹": -1.8}], "by_method_cm⁻¹": {"r²SCAN": 1048, "HSE06": 1097, "PBEsol": 1046, "RPBE": 1019}, "methods'_range_as_%_of_their_mean": 7.4}, {"r²SCAN_wavenumber_cm⁻¹": 877, "degeneracy": 1, "lies": "8% above the host's phonon bands", "shares_of_its_kinetic_energy": {"O#7": 0.42, "O#8": 0.31, "O#2": 0.15}, "moves_for_a_longest_of_1": {"H#1": "-0.06 0.35 -0.01", "O#2": "-0.05 0.61 0.00", "Ga#4": "0.02 -0.02 0.06", "Ga#5": "-0.02 -0.02 -0.05", "O#7": "0.14 -0.67 -0.73", "O#8": "-0.13 -0.58 0.63"}, "changes_of_bonds_with_those_moves": {"O#2–Ga#4": 0.54, "O#2–Ga#5": -0.49, "O#2–O#8": -1.27, "O#2–O#7": 1.43}, "isotopes_in_r²SCAN": [{"change": "¹⁸O in place of ¹⁶O at O#2", "wavenumber_cm⁻¹": 870, "shift_cm⁻¹": -7.1}]}, {"r²SCAN_wavenumber_cm⁻¹": 864, "degeneracy": 1, "lies": "7% above the host's phonon bands", "motion": "It's mostly a motion of other atoms, with under a tenth of its kinetic energy on H#1 and O#2.", "shares_of_its_kinetic_energy": {"O#8": 0.45, "O#7": 0.32, "O#2": 0.06}, "moves_for_a_longest_of_1": {"H#1": "-0.43 -0.07 0.09", "O#2": "-0.30 -0.06 0.19", "O#3": "0.06 0.00 -0.03", "O#7": "0.09 -0.57 -0.62", "O#8": "0.12 0.67 -0.73"}, "changes_of_bonds_with_those_moves": {"H#1–O#2": 0.12, "O#2–Ga#5": 0.15, "O#2–Ga#6": 0.28, "O#2–O#8": 1.19, "O#2–O#7": 0.96, "O#2–O#3": -0.37}, "isotopes_in_r²SCAN": [{"change": "¹⁸O in place of ¹⁶O at O#2", "wavenumber_cm⁻¹": 862, "shift_cm⁻¹": -2.5}]}], "light_atoms_in_r²SCAN": [{"atom": "H#1", "neighbours_Å": {"O#2": 0.994}, "nearest_N_O_or_F_that_it_faces": "O#3, at 1.34 Å from it and 2.33 Å from O#2, with an angle of 176° at the H", "principal_axes": [{"axis": "-0.99 0.00 0.11", "force_constant_eV/Å²": 29.9, "own_wavenumber_cm⁻¹": 2839, "quartiles_cm⁻¹": [2930, 2930, 2930]}, {"axis": "0.11 -0.02 0.99", "force_constant_eV/Å²": 4.43, "own_wavenumber_cm⁻¹": 1093, "quartiles_cm⁻¹": [1110, 1110, 1110]}, {"axis": "0.00 -1.00 -0.02", "force_constant_eV/Å²": 3.92, "own_wavenumber_cm⁻¹": 1028, "quartiles_cm⁻¹": [1050, 1050, 1050]}], "harmonic_zero_point_energy_saved_by_D_meV": 88}, {"atom": "O#2", "neighbours_Å": {"H#1": 0.994, "Ga#4": 1.897, "Ga#5": 1.9, "Ga#6": 2.158, "O#8": 2.284, "O#7": 2.284, "O#3": 2.333}, "principal_axes": [{"axis": "-1.00 0.01 0.05", "force_constant_eV/Å²": 53.3, "own_wavenumber_cm⁻¹": 952, "quartiles_cm⁻¹": [400, 730, 760]}, {"axis": "-0.01 -1.00 0.01", "force_constant_eV/Å²": 23.8, "own_wavenumber_cm⁻¹": 636, "quartiles_cm⁻¹": [530, 550, 700]}, {"axis": "0.05 0.01 1.00", "force_constant_eV/Å²": 11.9, "own_wavenumber_cm⁻¹": 451, "quartiles_cm⁻¹": [290, 370, 480]}]}], "bonds_by_method_Å": {"H#1–O#2": {"r²SCAN": 0.994, "HSE06": 0.99, "PBEsol": 1.015, "RPBE": 0.999}, "H#1···O#3": {"r²SCAN": 1.341, "HSE06": 1.339, "PBEsol": 1.322, "RPBE": 1.34}}, "host_crystal": {"primitive_cell_Å": ["0.0000 3.0398 0.0000", "-1.3888 0.0000 5.6410", "6.1283 -1.5199 0.0022"], "supercell_matrices": {"80 sites": [[-1, 1, -1], [2, 0, -1], [-3, -1, -1]]}}, "run_times": ["r²SCAN relaxation, force constants and local modes, in VASP, in the small cell (82 atoms): 5,283 s on 16 vCPUs (AMD EPYC).", "HSE06 relaxation and displacements, in VASP, in the small cell (82 atoms): 4,465 s on 32 vCPUs (AMD EPYC).", "PBEsol relaxation and displacements, in VASP, in the small cell (82 atoms): 642 s on 16 vCPUs (Intel Xeon).", "RPBE relaxation and displacements, in VASP, in the small cell (82 atoms): 969 s on 16 vCPUs (AMD EPYC).", "r²SCAN single point at another spin, in VASP, in the small cell (82 atoms): 396 s on 16 vCPUs (AMD EPYC)."]}